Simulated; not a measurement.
{"reaction": "Ir(EtCp)(CO)2 + Cl → Ir(cyclo[C(CH2CH2)CHCHCHCH])(CO)2 + HCl", "what": "Abstraction in the gas: Cl takes H from C.", "abbreviations": {"EtCp": "ethylcyclopentadienyl, C7H9"}, "about": "One reaction of two uncharged molecules in the gas. The first is a precursor for atomic layer or chemical vapour deposition, a fragment of one or the product of its earlier exchanges, and the other a co-reactant, etchant, by-product or radical that it may meet. Such reactions run where doses overlap, and are only analogues of those on a surface. The reaction was listed by rule, so the same pair may react faster in another way, and its molecules may never have been made. Each is taken as a monomer, though some, such as BH3 and many of Al's, dimerise. Formulas show which atoms are joined, and no multiple bonds.", "method": {"program": "PySCF 2.15.1, in Gaussian basis sets with density fitting. Elements beyond Kr have scalar-relativistic core potentials, and lighter ones no relativity.", "search": "The learned potential OrbMol-v2 searched each molecule's shapes, conformers and spins. It sought the path from random guesses with the bonds half made, and by drawing the free molecules together, and followed each saddle down on both sides. Isomers of one complex are taken to interconvert freely.", "structures": "The lowest few forms of each molecule and the lowest path's saddles were relaxed in ωB97X-D3(BJ), in def2-TZVP with def2-SVP on C and H. So were that path's intermediates, and the reactants' complex and the deepest one where the potential binds them by over 34 kJ/mol, in one whole spin. That functional also gave the harmonic vibrations (by finite differences), the dipoles, the Mayer bond orders and the Hirshfeld charges, whose free atoms are spherical, spin-restricted Hartree–Fock ones.", "energies": "Single points on those structures in def2-TZVPD, with no counterpoise correction. ωB97M-V is the main method, and each molecule has the spin that is lowest in it. Open shells are unrestricted, and so is a singlet saddle, pair's complex or molecule with a partly filled d shell, where ωB97X-D3(BJ) finds that lower. Those states were tested for stability only in that functional, from which the others start. The d⁰ molecules of Cr, Ru and Os were tested too, unless a doubt says otherwise, but are taken as open shells only where all four functionals prefer that by 8 kJ/mol or more, since exact exchange favours it. Other singlet molecules are restricted and untested. r²SCAN has no exact exchange, and usually puts barriers too low. Spin–orbit coupling is left out, but for the levels of free O, OH and halogen atoms, which are from separate first-order PBE0 runs in our DFT code.", "thermal_terms": "Ideal gases at 1 bar, of rigid rotors with unscaled harmonic vibrations, each in one conformer. The entropy of modes under about 100 cm⁻¹ is damped by Grimme's formula. All the methods share these terms.", "rates": "Transition-state theory from the free reactants over each saddle, with Eckart's tunnelling. That is in series with their meeting, as hard spheres 5 Å across, and with the products' parting, by detailed balance with such a meeting (or for a single product, with its falling apart at kT/h). They're forward rates, in the limit of high pressure, with any complex in a steady state. An error of 10 kJ/mol changes one eightfold at 300 °C. The shared entropies' error can be tenfold too, and isn't in the spread."}, "known_errors": ["Against measurements on small molecules, ωB97M-V missed three of our five marks. Its reaction enthalpies are off by 7 kJ/mol on average (8%) in 27 cases with no transition metal, which passed, and by 20 (24%) in 14 with one, which missed. Its 16 rates of abstraction are off threefold on average, which passed. Its 12 other rates are off twentyfold, and their changes between like cases by 106%, which missed. The worst are its only two of transition metals: Ti(NMe2)4 with NH3 is ten million times too slow, for no known reason, and Fe(CO)4 with H2, which changes spin, 20,000 times too fast. Its 20 activation energies are off by 7 kJ/mol (42%), which missed. In that order CCSD(T), which lacks that Ti case, is off by 6%, 16%, elevenfold, eightfold and 21%. Four more cases have no calculated rate. Nearly all the rates are of silanes and germanes, and none is of Mo, W, Ru, Rh or Ir, nor of an exchange between centres, a silylation, an addition to an oxo or a transfer of O.", "In 47 random cases with a rate, most of them small, a separate search from other random starts gave one over ten times higher in 1 (2%), by 300,000 times, and over ten times lower in 2.", "DFT refines only the potential's lowest saddle for a stage, unless that fails. "], "molecules": {"Ir(EtCp)(CO)2": {"spin": "singlet", "reacting_bonds": ["C–H 1.10 Å, order 0.97"], "charges_e": ["Ir +0.04", "C -0.12"], "dipole_D": 3.84, "symmetry_number": 1}, "Cl": {"spin": "doublet", "dipole_D": 0.0, "symmetry_number": 1}, "Ir(cyclo[C(CH2CH2)CHCHCHCH])(CO)2": {"spin": "doublet", "charges_e": ["Ir +0.04"], "dipole_D": 3.8, "symmetry_number": 1}, "HCl": {"spin": "singlet", "reacting_bonds": ["Cl–H 1.28 Å, order 0.99"], "charges_e": ["Cl -0.13"], "dipole_D": 1.26, "symmetry_number": 1}}, "reaction_enthalpy_at_298_K_kJ_mol": {"ωB97M-V": -7.5, "PW6B95-D3(BJ)": -7.6, "PBE0-D3(BJ)": -13.4, "r²SCAN-D4": -25.2, "range": "17.7 kJ/mol, 132% of their mean size", "signs": "agree"}, "of_which_zero_point_kJ_mol": -21.9, "reaction_entropy_at_298_K_J_mol_K": 29.8, "ωB97M-V_reaction_free_energy_at_1_bar_kJ_mol": {"100 °C": -18.8, "200 °C": -22.3, "300 °C": -25.9, "400 °C": -29.5}, "paths": [{"whole_spin": "doublet", "tries": 224, "path": "The lowest found. A lower one may exist.", "stages": [{"saddle_between": "the reactants' complex and the products' complex, by descents on the potential, whose saddle is like this one", "imaginary_mode_cm-1": "890i", "enthalpy_over_the_free_reactants_at_298_K_kJ_mol": {"ωB97M-V": -14.9, "PW6B95-D3(BJ)": -24.2, "PBE0-D3(BJ)": -35.4, "r²SCAN-D4": -46.4, "range": "31.5 kJ/mol, 104% of their mean size", "signs": "agree"}, "of_which_zero_point_kJ_mol": -19.5, "entropy_at_298_K_J_mol_K": -120.2, "parting": ["C–H 1.41 Å, order 0.41"], "forming": ["Cl–H 1.46 Å, order 0.63"], "charge_on_the_first_reactants_atoms_e": 0.19, "spin_on_them": 0.66, "structure_Å": "Ir 0.00 0.00 0.00; C -2.21 -2.63 -1.07; H -2.44 -1.56 -1.04; H -1.53 -2.67 -2.31; H -3.05 -3.29 -1.34; C -1.27 -3.14 -0.02; H -1.86 -3.27 0.91; H -0.92 -4.16 -0.28; C -0.09 -2.26 0.29; C 0.19 -1.63 1.54; H -0.43 -1.69 2.43; C 1.48 -0.97 1.45; H 1.97 -0.43 2.25; C 1.97 -1.16 0.14; H 2.91 -0.79 -0.26; C 0.98 -1.91 -0.59; H 1.07 -2.23 -1.63; C -0.91 1.38 0.85; O -1.47 2.23 1.39; C -0.31 0.83 -1.64; O -0.50 1.33 -2.65; Cl -0.82 -2.78 -3.57"}], "lowest_complexes_found": [{"what": "the reactants' complex", "enthalpy_over_the_free_reactants_at_298_K_kJ_mol": {"ωB97M-V": -138.5, "PW6B95-D3(BJ)": -138.9, "PBE0-D3(BJ)": -136.0, "r²SCAN-D4": -144.1, "range": "8.1 kJ/mol, 6% of their mean size", "signs": "agree"}, "entropy_at_298_K_J_mol_K": -120.1, "parting": ["C–H 1.10 Å, order 0.96"], "forming": ["Cl–H 2.98 Å, order 0.00"], "other_bonds_between_the_two": ["Ir–Cl 2.67 Å, order 0.57"], "charge_on_the_first_reactants_atoms_e": 0.4, "spin_on_them": 0.68}]}], "rates": {"°C": [100, 200, 300, 400], "log10_rate_constant_cm3_per_molecule_and_s": {"ωB97M-V": [-10.7, -10.9, -11.1, -11.2], "PW6B95-D3(BJ)": [-9.7, -10.0, -10.3, -10.5], "PBE0-D3(BJ)": [-9.4, -9.4, -9.6, -9.8], "r²SCAN-D4": [-9.4, -9.4, -9.4, -9.4], "range": [1.3, 1.5, 1.7, 1.8]}, "ωB97M-V_log10_chance_per_collision": [-1.3, -1.6, -1.8, -1.9], "ωB97M-V_limited_at_300_°C_by": "a saddle", "ωB97M-V_tunnelling_factor_at_the_highest_saddle": [1.0, 1.0, 1.0, 1.0]}, "doubts": ["Some of these results are doubtful; see the notes after them."], "notes_on_the_results": {"doubts": ["At 100 °C and 1 bar a complex's free energy in ωB97M-V is 75 kJ/mol under both the free reactants' and the products'. So once collisions have cooled it the pair can be held there, and the products may come far more slowly than this rate, which counts only free reactants."]}, "run_times": ["search over shapes, conformers and spins, with the learned potential OrbMol-v2, 3 runs (2 to 21 atoms): 10 to 194 s each on 4 vCPUs (AMD EPYC).", "ωB97X-D3(BJ) relaxations and vibrations, and single points in four functionals, in PySCF, 2 runs (20 to 21 atoms): 3,504 to 6,555 s each on 8 vCPUs (AMD EPYC).", "ωB97X-D3(BJ) relaxations and vibrations, and single points in four functionals, in PySCF, 2 runs (1 to 2 atoms): 4 to 8 s each on 4 vCPUs (AMD EPYC).", "search for a reaction's path, with the learned potential OrbMol-v2, 2 runs (22 atoms): 1,087 to 1,137 s each on 16 vCPUs (AMD EPYC).", "ωB97X-D3(BJ) saddle search and vibrations, and single points in four functionals, in PySCF (22 atoms): 2,544 s on 16 vCPUs (AMD EPYC).", "ωB97X-D3(BJ) relaxation of a complex, its vibrations, and single points in four functionals, in PySCF (22 atoms): 4,314 s on 16 vCPUs (AMD EPYC)."]}